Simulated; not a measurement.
{"series": "Ordered monolayers: R–COOH → RCOO* + H*; bare Cu₂O(111); 1.61 molecules per nm²", "what_changes": "the tail", "about": "These values are gathered from the members' own records, and the series may have further members that aren't given here. A pair of members is compared in the methods that have both. The methods disagree on it if two put it in opposite orders, each by more than any stated margin, and it's otherwise too close to tell if one is within that margin. Signs are counted likewise. A percentage is null where the mean size is within the margin. Agreement between methods doesn't show that they're right.", "quantities": [{"quantity": "the energy of the equation, per molecule, in eV", "methods_and_checks": ["Plane-wave PAW DFT in VASP 6.6.1, at 0 K with no vibrations. rev-vdW-DF2 relaxed the structures, and r²SCAN+rVV10, optB88-vdW and BEEF-vdW are single points on those. These calculations missed our marks against measured monolayers, as their changes of work function are off by 69 to 87%, mostly too negative, and their energies are unchecked. A second, harder search of 55 random layers found a packing over 0.1 eV lower for 3 of them, by up to 0.3 eV (16%). It moved their changes of work function, which depend strongly on the packing, by about 0.14 eV (12%) on average, and by up to 1.6 eV."], "members": [{"member": "R = 1H,1H,2H,2H-perfluorohexyl", "note": "One of the face's Cu has moved by 1.4 Å under the layer, and the values include that change of the face.", "rev-vdW-DF2": -1.99, "r²SCAN+rVV10": -2.21, "optB88-vdW": -2.34, "BEEF-vdW": -1.82}, {"member": "R = 1H,1H,2H,2H-perfluorodecyl", "note": "Protons moved as it relaxed. In each cell the molecules have given none to the face, where by the equation they give 1. The values are of the relaxed structure. One of the face's Cu has moved by 1.0 Å under the layer, and the values include that change of the face.", "rev-vdW-DF2": -2.13, "r²SCAN+rVV10": -2.4, "optB88-vdW": -2.61, "BEEF-vdW": -1.96}], "agreement": {"margin": 0.1, "all methods": {"on_each_member's_sign": {"agree": 2, "disagree": 0}, "on_each_pair's_order": {"agree": 1, "disagree": 0}}, "r²SCAN+rVV10 against rev-vdW-DF2": {"on_each_member's_sign": {"agree": 2, "disagree": 0}, "on_each_pair's_order": {"agree": 1, "disagree": 0}, "mean_difference": -0.245, "mean_absolute_difference_as_percent_of_the_mean_size": 11.9, "mean_absolute_difference_in_changes_between_members_as_percent_of_their_mean_size": 35.7}, "optB88-vdW against rev-vdW-DF2": {"on_each_member's_sign": {"agree": 2, "disagree": 0}, "on_each_pair's_order": {"agree": 1, "disagree": 0}, "mean_difference": -0.415, "mean_absolute_difference_as_percent_of_the_mean_size": 20.1, "mean_absolute_difference_in_changes_between_members_as_percent_of_their_mean_size": 92.9}, "BEEF-vdW against rev-vdW-DF2": {"on_each_member's_sign": {"agree": 2, "disagree": 0}, "on_each_pair's_order": {"agree": 1, "disagree": 0}, "mean_difference": 0.17, "mean_absolute_difference_as_percent_of_the_mean_size": 8.3, "mean_absolute_difference_in_changes_between_members_as_percent_of_their_mean_size": 0.0}}}, {"quantity": "the change of work function, in eV", "methods_and_checks": ["Plane-wave PAW DFT in VASP 6.6.1, at 0 K with no vibrations. rev-vdW-DF2 relaxed the structures, and r²SCAN+rVV10, optB88-vdW and BEEF-vdW are single points on those. These calculations missed our marks against measured monolayers, as their changes of work function are off by 69 to 87%, mostly too negative, and their energies are unchecked. A second, harder search of 55 random layers found a packing over 0.1 eV lower for 3 of them, by up to 0.3 eV (16%). It moved their changes of work function, which depend strongly on the packing, by about 0.14 eV (12%) on average, and by up to 1.6 eV."], "members": [{"member": "R = 1H,1H,2H,2H-perfluorohexyl", "note": "One of the face's Cu has moved by 1.4 Å under the layer, and the values include that change of the face.", "rev-vdW-DF2": -0.46, "r²SCAN+rVV10": -0.48, "optB88-vdW": -0.46, "BEEF-vdW": -0.39}, {"member": "R = 1H,1H,2H,2H-perfluorodecyl", "note": "Protons moved as it relaxed. In each cell the molecules have given none to the face, where by the equation they give 1. The values are of the relaxed structure. One of the face's Cu has moved by 1.0 Å under the layer, and the values include that change of the face.", "rev-vdW-DF2": -0.28, "r²SCAN+rVV10": -0.31, "optB88-vdW": -0.29, "BEEF-vdW": -0.24}], "agreement": {"margin": 0.3, "all methods": {"on_each_member's_sign": {"agree": 1, "disagree": 0, "too_close_to_tell": 1}, "on_each_pair's_order": {"agree": 0, "disagree": 0, "too_close_to_tell": 1}}, "r²SCAN+rVV10 against rev-vdW-DF2": {"on_each_member's_sign": {"agree": 1, "disagree": 0, "too_close_to_tell": 1}, "on_each_pair's_order": {"agree": 0, "disagree": 0, "too_close_to_tell": 1}, "mean_difference": -0.025, "mean_absolute_difference_as_percent_of_the_mean_size": 6.8, "mean_absolute_difference_in_changes_between_members_as_percent_of_their_mean_size": null}, "optB88-vdW against rev-vdW-DF2": {"on_each_member's_sign": {"agree": 1, "disagree": 0, "too_close_to_tell": 1}, "on_each_pair's_order": {"agree": 0, "disagree": 0, "too_close_to_tell": 1}, "mean_difference": -0.005, "mean_absolute_difference_as_percent_of_the_mean_size": 1.4, "mean_absolute_difference_in_changes_between_members_as_percent_of_their_mean_size": null}, "BEEF-vdW against rev-vdW-DF2": {"on_each_member's_sign": {"agree": 1, "disagree": 0, "too_close_to_tell": 1}, "on_each_pair's_order": {"agree": 0, "disagree": 0, "too_close_to_tell": 1}, "mean_difference": 0.055, "mean_absolute_difference_as_percent_of_the_mean_size": 14.9, "mean_absolute_difference_in_changes_between_members_as_percent_of_their_mean_size": null}}}]}